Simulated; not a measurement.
{"material": "P4₂/nmc ZrO₂(001) on I-43d Sc₄C₃(100)", "family": "junctions of semiconductors and insulators", "design": {"substrate": "Sc4C3", "film": "ZrO2 P4_2/nmc", "fit": 1}, "method": "One abrupt interface between two stoichiometric slabs in vacuum, at 0 K, with the film strained to the substrate. Indices are on the axes of each space group's standard setting. Each crystal was relaxed beforehand in r²SCAN+rVV10 in VASP. The learned potential PET-MAD ranked its faces and endings, and with D3 chose the arrangement, and but for magnetic metals and some other magnets set the film's thinning and inner displacements and each slab's far face, which DFT holds as they are. r²SCAN+rVV10 in our DFT code (PAW, 480 eV, dipole correction) relaxed up to 6 Å on each side of the interface, and the same atoms of each slab alone, for up to three pairs of endings. The values are those of the pair with the highest work of separation less the cost of its two cuts, which is the potential's less what the bare slabs gain in DFT. Band edges are those of the unstrained bulk crystals in HSE06, plus any spin–orbit shift from r²SCAN in VASP, lined up by the atoms' potentials in each slab's middle, and followed to the interface along any field there.", "check_against_measurements": {"summary": "The valence offsets were compared with published measurements on 103 pairs, whatever face was measured, and the conduction offsets on 40, many of them derived from measured gaps. They were 0.91 and 0.93 eV off (root mean square). Half of the valence offsets were within 0.38 eV, but 19 missed by over 1 eV, and the worst by 3.9 eV. Sorted afterwards, those with a face that is said to be made neutral by a partly filled plane, or with a warning of a field, did no better than predicting no change, and those with a gap of over 6 eV were about 1.2 eV off. The work and the dipole are unchecked. About a fifth of the library was added after this comparison: most of its magnets, ordered alloys and semimetals, every crystal of over 24 atoms, and those with Pr, Nd or a noble gas.", "properties": {"valence offset": {"bar": "missed, with a mean error in a change of 0.92 eV, against a bar of 0.35 and 1.76 for predicting no change", "least_change_taken_as_resolved": "0.95 eV"}, "conduction offset": {"bar": "missed, with a mean error in a change of 0.70 eV, against a bar of 0.35 and 1.42 for predicting no change", "least_change_taken_as_resolved": "0.95 eV"}}}, "warnings": ["Nothing tests how far the two crystals would react in time, or whether this interface could be grown. Other faces, endings or oxygen contents can give very different values."], "caution": "Some of these results are doubtful; see the notes after them.", "substrate": {"formula": "Sc4C3", "space_group": "I-43d", "lattice_lengths_A": [7.194, 7.194, 7.194], "face": "(100)", "cells_in_the_ending": 1, "outer_planes_before_relaxing": "C, Sc₂ at 0.4 Å, C at 0.9 Å, Sc₂ at 1.4 Å (the cut goes through a plane of C₂, and leaves it partly filled, with C)", "on_the_relaxed_bare_face": "each element's outermost atom lies at a depth of 0.0 Å for Sc and 0.9 Å for C", "hse06_gap_eV": 0.97, "r2scan_rvv10_gap_without_spin_orbit_coupling_eV": 0.53, "spin_orbit_coupling_included": false, "bare_ionisation_energy_eV": 3.13, "bare_electron_affinity_eV": 2.16}, "film": {"formula": "ZrO2", "space_group": "P4_2/nmc", "lattice_lengths_A": [3.596, 3.596, 5.201], "face": "(001)", "cells_in_the_ending": 1, "outer_planes_before_relaxing": "O, Zr at 1.0 Å, O at 2.1 Å, O at 2.6 Å", "on_the_relaxed_bare_face": "each element's outermost atom lies at a depth of 0.0 Å for O and 0.9 Å for Zr", "note": "The lattice lengths are the unstrained crystal's, and the bare levels the strained film's.", "hse06_gap_eV": 5.69, "r2scan_rvv10_gap_without_spin_orbit_coupling_eV": 4.58, "spin_orbit_coupling_included": true, "bare_ionisation_energy_eV": 8.88, "bare_electron_affinity_eV": 3.19}, "fit": "4 cells of ZrO₂(001) on 1 of Sc₄C₃(100), with [010] along [001], in 51.8 Å² and 175 atoms; the film is strained by +0.0% and +0.0% in the plane and +0.1% along its normal", "values": {"valence_offset_eV": -4.47, "conduction_offset_eV": 0.26, "work_of_separation_J_per_m2": 1.84, "shortest_distance_across_A": 2.0, "interface_dipole_eV": 1.29, "alignment": "straddling (type I), with the lower conduction edge in Sc₄C₃ and the higher valence edge in Sc₄C₃"}, "standard_errors": {}, "definitions": {"valence_offset_eV": "The film's valence edge less the substrate's.", "conduction_offset_eV": "The film's conduction edge less the substrate's.", "work_of_separation_J_per_m2": "The energy to part the interface into two relaxed slabs, with the film still strained.", "shortest_distance_across_A": "The shortest distance between an atom of the substrate and one of the film.", "interface_dipole_eV": "How far joining raises the film's levels against the substrate's, from where a common vacuum level puts them."}, "search": ["the learned potential PET-MAD, with D3's dispersion, relaxed 32 placings, and has a work of separation of 2.01 J/m² for this one", "Sc₄C₃ ends, before relaxing and in one cell of its face, in C, Sc₂ at 0.4 Å, C at 0.9 Å, Sc₂ at 1.4 Å (the cut goes through a plane of C₂, and leaves it partly filled, with C)", "ZrO₂ ends, before relaxing and in one cell of its face, in O, Zr at 1.0 Å, O at 2.1 Å, O at 2.6 Å"], "other_endings": [], "bonding": "shortest distance across 2.00 Å (O–Sc, the film's atom first); contacts within 1.17 times their covalent radii and 0.7 Å of both atoms' shortest: O–Sc 15.5 per nm² at 2.00–2.21 Å, Zr–C 3.9 per nm² at 2.30–2.44 Å", "structure": {"cell_A": [[7.194, 0.0, 0.0], [0.0, 7.194, 0.0], [0.0, 0.0, 56.0]], "symbols": "C Sc Sc C Sc Sc C C Sc Sc C Sc Sc C C Sc Sc C Sc Sc C C Sc Sc C Sc Sc C C Sc Sc C Sc Sc C C Sc Sc C Sc Sc C C Sc Sc C Sc Sc C C Sc Sc C Sc Sc C C Sc Sc C Sc Sc C C Sc Sc C Sc Sc C C Sc Sc C Sc Sc C C Sc Sc C Sc Sc C C Sc Sc C Sc Sc C O Zr O O Zr O O Zr O O Zr O O Zr O O Zr O O Zr O O Zr O O Zr O O Zr O O Zr O O Zr O O Zr O O Zr O O Zr O O Zr O O Zr O O Zr O O Zr O O Zr O O Zr O O Zr O O Zr O O Zr O O Zr O O Zr O O Zr O O Zr O", "substrate_atoms": 91, "positions_from_the_learned_potential_A": [[6.37, 4.83, 7.59], [4.6, 5.8, 7.05], [6.26, 2.55, 7.52], [5.19, 0.57, 7.93], [3.02, 0.51, 8.55], [0.07, 6.89, 8.2], [2.95, 5.46, 8.72], [0.98, 1.9, 8.55], [3.4, 3.33, 9.15], [0.57, 4.15, 9.18], [5.49, 3.53, 9.93], [5.12, 5.69, 10.06], [5.67, 1.4, 10.23], [3.5, 1.03, 10.6], [0.06, 6.43, 10.43], [1.33, 1.52, 10.84], [2.22, 5.86, 10.91], [1.81, 3.69, 11.31], [6.8, 3.94, 11.96], [3.95, 3.26, 11.98], [6.37, 1.78, 12.38], [4.54, 5.43, 12.3], [6.83, 6.83, 12.68], [3.96, 0.36, 12.68], [1.8, 0.0, 13.22], [1.44, 2.16, 13.76], [2.16, 5.03, 13.76], [0.0, 4.5, 14.12], [3.6, 2.7, 14.12], [5.03, 5.03, 14.48], [5.76, 2.16, 14.48], [5.4, 0.0, 15.02], [3.24, 0.36, 15.56], [0.36, 6.83, 15.56], [2.7, 5.4, 15.92], [0.9, 1.8, 15.92], [3.24, 3.24, 16.28], [0.36, 3.96, 16.28], [5.4, 3.6, 16.82], [5.03, 5.76, 17.36], [5.76, 1.44, 17.36], [3.6, 0.9, 17.72], [0.0, 6.29, 17.72], [1.44, 1.44, 18.08], [2.16, 5.76, 18.08], [1.8, 3.6, 18.62], [6.83, 3.96, 19.16], [3.96, 3.24, 19.16], [6.29, 1.8, 19.52], [4.5, 5.4, 19.52], [6.83, 6.83, 19.88], [3.96, 0.36, 19.88], [1.8, 0.0, 20.42], [1.44, 2.16, 20.95], [2.16, 5.03, 20.95], [0.0, 4.5, 21.31], [3.6, 2.7, 21.31], [5.03, 5.03, 21.68], [5.76, 2.16, 21.68], [5.4, 0.0, 22.21], [3.24, 0.36, 22.75], [0.36, 6.83, 22.75], [2.7, 5.4, 23.11], [0.9, 1.8, 23.11], [3.24, 3.24, 23.47], [0.36, 3.96, 23.47], [5.4, 3.6, 24.01], [5.03, 5.76, 24.55], [5.76, 1.44, 24.55], [3.6, 0.91, 24.87], [7.18, 6.32, 24.94], [1.47, 1.42, 25.25], [2.13, 5.74, 25.24], [1.75, 3.61, 26.0], [6.69, 4.02, 26.34], [3.89, 3.22, 26.45], [6.14, 1.83, 26.78], [4.51, 5.33, 26.73], [6.8, 6.89, 27.16], [4.08, 0.28, 26.93], [1.91, 0.24, 27.43], [1.23, 2.41, 27.99], [2.11, 5.14, 28.08], [7.17, 4.43, 28.54], [3.34, 3.13, 28.98], [5.0, 5.06, 28.98], [5.63, 2.15, 28.95], [5.08, 0.05, 29.3], [3.03, 0.68, 29.57], [0.32, 5.99, 30.15], [1.16, 0.11, 28.65], [4.14, 3.23, 48.95], [5.94, 3.23, 48.0], [5.94, 5.02, 47.07], [4.14, 3.23, 46.33], [4.12, 5.03, 45.36], [5.92, 5.03, 44.36], [4.12, 3.24, 43.75], [5.92, 3.23, 42.74], [5.92, 5.03, 41.7], [4.12, 3.23, 41.18], [4.12, 5.03, 40.14], [5.92, 5.03, 39.1], [4.12, 3.23, 38.57], [5.92, 3.23, 37.53], [6.05, 5.02, 36.55], [4.05, 3.3, 35.64], [4.02, 5.05, 34.62], [6.08, 4.9, 33.97], [3.97, 3.85, 32.76], [6.07, 3.7, 32.25], [5.67, 5.3, 31.1], [0.55, 3.23, 48.95], [2.34, 3.23, 48.0], [2.34, 5.02, 47.07], [0.54, 3.23, 46.33], [0.52, 5.03, 45.36], [2.32, 5.03, 44.36], [0.52, 3.24, 43.75], [2.32, 3.23, 42.74], [2.32, 5.03, 41.7], [0.52, 3.23, 41.18], [0.52, 5.03, 40.14], [2.32, 5.03, 39.1], [0.52, 3.23, 38.57], [2.32, 3.23, 37.53], [2.24, 5.04, 36.47], [0.57, 3.17, 35.9], [0.51, 5.07, 35.16], [2.06, 5.47, 33.88], [0.88, 3.6, 31.96], [2.7, 3.52, 31.19], [2.44, 5.72, 30.8], [4.14, 6.83, 48.95], [5.94, 6.82, 48.0], [5.94, 1.43, 47.07], [4.14, 6.83, 46.33], [4.12, 1.43, 45.36], [5.92, 1.44, 44.36], [4.12, 6.83, 43.75], [5.92, 6.83, 42.74], [5.92, 1.43, 41.7], [4.12, 6.83, 41.18], [4.12, 1.43, 40.14], [5.92, 1.44, 39.1], [4.12, 6.83, 38.57], [5.92, 6.83, 37.53], [5.78, 1.46, 36.4], [4.17, 6.73, 35.87], [4.03, 1.34, 34.91], [5.88, 1.85, 33.73], [4.19, 6.91, 33.27], [5.36, 0.29, 31.58], [5.77, 2.2, 31.0], [0.55, 6.83, 48.95], [2.34, 6.82, 48.0], [2.34, 1.43, 47.07], [0.54, 6.83, 46.33], [0.52, 1.43, 45.36], [2.32, 1.44, 44.36], [0.52, 6.83, 43.75], [2.32, 6.83, 42.74], [2.32, 1.43, 41.7], [0.52, 6.83, 41.18], [0.52, 1.43, 40.14], [2.32, 1.44, 39.1], [0.52, 6.83, 38.57], [2.32, 6.83, 37.53], [2.52, 1.42, 36.51], [0.44, 6.94, 35.9], [0.28, 1.49, 34.91], [2.07, 1.31, 33.97], [0.2, 7.18, 32.01], [2.16, 7.0, 32.49], [3.13, 1.35, 31.47]], "relaxed_positions_A": [[6.37, 4.83, 7.59], [4.6, 5.8, 7.05], [6.26, 2.55, 7.52], [5.19, 0.57, 7.93], [3.02, 0.51, 8.55], [0.07, 6.89, 8.2], [2.95, 5.46, 8.72], [0.98, 1.9, 8.55], [3.4, 3.33, 9.15], [0.57, 4.15, 9.18], [5.49, 3.53, 9.93], [5.12, 5.69, 10.06], [5.67, 1.4, 10.23], [3.5, 1.03, 10.6], [0.06, 6.43, 10.43], [1.33, 1.52, 10.84], [2.22, 5.86, 10.91], [1.81, 3.69, 11.31], [6.8, 3.94, 11.96], [3.95, 3.26, 11.98], [6.37, 1.78, 12.38], [4.54, 5.43, 12.3], [6.83, 6.83, 12.68], [3.96, 0.36, 12.68], [1.8, 0.0, 13.22], [1.44, 2.16, 13.76], [2.16, 5.03, 13.76], [0.0, 4.5, 14.12], [3.6, 2.7, 14.12], [5.03, 5.03, 14.48], [5.76, 2.16, 14.48], [5.4, 0.0, 15.02], [3.24, 0.36, 15.56], [0.36, 6.83, 15.56], [2.7, 5.4, 15.92], [0.9, 1.8, 15.92], [3.24, 3.24, 16.28], [0.36, 3.96, 16.28], [5.4, 3.6, 16.82], [5.03, 5.76, 17.36], [5.76, 1.44, 17.36], [3.6, 0.9, 17.72], [0.0, 6.29, 17.72], [1.44, 1.44, 18.08], [2.16, 5.76, 18.08], [1.8, 3.6, 18.62], [6.83, 3.96, 19.16], [3.96, 3.24, 19.16], [6.29, 1.8, 19.52], [4.5, 5.4, 19.52], [6.83, 6.83, 19.88], [3.96, 0.36, 19.88], [1.8, 0.0, 20.42], [1.44, 2.16, 20.95], [2.16, 5.03, 20.95], [0.0, 4.5, 21.31], [3.6, 2.7, 21.31], [5.03, 5.03, 21.68], [5.76, 2.16, 21.68], [5.4, 0.0, 22.21], [3.24, 0.36, 22.75], [0.36, 6.83, 22.75], [2.7, 5.4, 23.11], [0.9, 1.8, 23.11], [3.24, 3.24, 23.47], [0.36, 3.96, 23.47], [5.4, 3.6, 24.01], [5.03, 5.76, 24.55], [5.76, 1.44, 24.55], [3.6, 0.9, 24.86], [7.19, 6.32, 24.92], [1.48, 1.43, 25.3], [2.13, 5.76, 25.22], [1.77, 3.61, 25.93], [6.74, 4.02, 26.33], [3.92, 3.22, 26.47], [6.1, 1.85, 26.76], [4.45, 5.35, 26.71], [6.82, 6.93, 27.25], [4.09, 0.3, 26.98], [1.92, 0.27, 27.51], [1.29, 2.46, 28.1], [2.18, 5.18, 28.01], [7.22, 4.53, 28.42], [3.41, 3.2, 28.95], [5.06, 5.09, 29.0], [5.62, 2.1, 29.0], [5.01, 0.06, 29.19], [2.96, 0.52, 29.66], [0.49, 5.61, 30.3], [1.07, 0.27, 28.75], [4.22, 3.19, 48.89], [6.02, 3.19, 47.94], [6.02, 4.99, 47.0], [4.22, 3.19, 46.27], [4.2, 4.99, 45.3], [6.0, 4.99, 44.29], [4.2, 3.2, 43.69], [6.0, 3.2, 42.68], [6.0, 4.99, 41.64], [4.2, 3.19, 41.12], [4.2, 4.99, 40.08], [6.0, 4.99, 39.04], [4.2, 3.2, 38.51], [6.0, 3.2, 37.47], [6.06, 4.97, 36.5], [4.09, 3.27, 35.64], [4.12, 5.02, 34.56], [6.07, 5.09, 33.89], [4.09, 3.8, 32.78], [6.26, 3.56, 32.42], [5.77, 5.25, 31.05], [0.63, 3.19, 48.89], [2.42, 3.19, 47.94], [2.42, 4.99, 47.0], [0.62, 3.19, 46.27], [0.6, 4.99, 45.3], [2.4, 4.99, 44.29], [0.6, 3.2, 43.69], [2.4, 3.2, 42.68], [2.4, 4.99, 41.64], [0.6, 3.19, 41.12], [0.6, 4.99, 40.08], [2.4, 4.99, 39.04], [0.6, 3.2, 38.51], [2.4, 3.2, 37.47], [2.27, 4.99, 36.46], [0.6, 3.1, 36.03], [0.55, 4.91, 35.06], [2.14, 5.42, 33.84], [0.95, 3.86, 31.42], [2.88, 3.48, 31.17], [2.64, 5.85, 30.72], [4.22, 6.79, 48.89], [6.02, 6.79, 47.94], [6.02, 1.39, 47.0], [4.22, 6.79, 46.27], [4.2, 1.39, 45.3], [6.0, 1.4, 44.29], [4.2, 6.79, 43.69], [6.0, 6.79, 42.68], [6.0, 1.4, 41.64], [4.2, 6.79, 41.12], [4.2, 1.4, 40.08], [6.0, 1.4, 39.04], [4.2, 6.79, 38.51], [6.0, 6.79, 37.47], [5.81, 1.43, 36.38], [4.18, 6.71, 35.84], [4.06, 1.31, 34.88], [5.83, 1.73, 33.68], [4.23, 6.91, 33.19], [5.5, 0.17, 31.58], [5.94, 2.1, 31.01], [0.63, 6.79, 48.89], [2.42, 6.79, 47.94], [2.42, 1.39, 47.0], [0.62, 6.79, 46.27], [0.6, 1.39, 45.3], [2.4, 1.4, 44.29], [0.6, 6.79, 43.69], [2.4, 6.79, 42.68], [2.4, 1.4, 41.64], [0.6, 6.79, 41.12], [0.6, 1.4, 40.08], [2.4, 1.4, 39.04], [0.6, 6.79, 38.51], [2.4, 6.79, 37.47], [2.58, 1.39, 36.51], [0.47, 6.9, 35.82], [0.3, 1.55, 34.84], [2.14, 1.25, 33.97], [0.3, 7.07, 31.96], [2.24, 6.99, 32.53], [3.08, 1.41, 31.45]], "largest_force_eV_per_A": 0.027}, "notes_on_the_results": {"warnings": ["Alone, the slab of Sc₄C₃ has states deep in its gap, as a face that isn't fully reconstructed does. Its bare levels, the dipole and the work may therefore be far from a real surface's, and so may the line-up where the crystals hardly bond.", "The joined cell has rearranged, moving an atom of C in Sc₄C₃ by 2.2 Å and an atom of O in ZrO₂ by 2.0 Å, and another search could end elsewhere.", "Alone, the slab of Sc₄C₃ has rearranged, moving an atom of C by 2.2 Å, much as in the joined cell. Its bare levels are that slab's, and the work is measured against it."]}, "run_times": ["structure search with the learned potential PET-MAD and D3 (175 atoms): 465 s on 16 vCPUs (AMD EPYC).", "r²SCAN+rVV10 potentials and edges of a bulk crystal in our DFT code, 2 runs (6 to 14 atoms): 4 to 11 s each on 16 vCPUs (AMD EPYC, Intel Xeon).", "HSE06 band edges of a bulk crystal in our DFT code, 2 runs (6 to 14 atoms): 6 to 14 s each on 16 vCPUs (AMD EPYC).", "r²SCAN+rVV10 relaxation of a slab in our DFT code, 4 runs (84 to 175 atoms): 34 to 1,614 s each on 16 vCPUs (AMD EPYC, Intel Xeon).", "r²SCAN+rVV10 single point of a slab in our DFT code, 3 runs (84 to 175 atoms): 137 to 267 s each on 16 vCPUs (AMD EPYC, Intel Xeon)."]}